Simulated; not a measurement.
{"what": "the Hf 4f XPS line, atom by atom", "series": ["the Hf 4f line in this stack, by the atom's bonds and depth, with typical atoms of the commonest and the most unlike bondings"], "stack": "Al-doped HfO₂/SiO₂ on Si(001)", "model": "The clean cell has 290 atoms and is 10.9 × 10.9 Å in the plane. It repeats 16 Å of Si, 6 Å of amorphous SiO₂, 11 Å of amorphous HfO₂ and 5 Å of amorphous SiO₂, with no vacuum. The cell is a periodic stack of 16 Å of Si(001), at its own r²SCAN lattice in the plane, and 11 Å of amorphous HfO₂, of about 9.2 g/cm³, with 6 Å of amorphous SiO₂ between them on each side. Two Al atoms (1.7×10¹⁴ cm⁻²) lie at each interface of the SiO₂ with the HfO₂, as a dipole layer. The channel's two faces have 24 Si–O and 4 Si–H bonds, and 2 Si–Si between their own atoms. The film has just enough oxygen to close every shell. The learned potentials NEP89 and PET-MAD melted the film and cooled it over about 160 ps, with restraints that kept the faces' chosen bonds, the layers and a small dipole, and kept it from crystallising. It was chosen from several such quenches for a clean gap and a weak field in the channel, in r²SCAN. r²SCAN made and undid 24 defects in it, to let it settle, and relaxed its atoms and its period. A real interface has many local structures, and this is only one model.", "method": "XPS binding energies by ΔSCF in VASP 6.6.1, with plane waves to 420 eV and PAW potentials, in the screened hybrid HSE06, the meta-GGA r²SCAN and the GGA PBEsol, each self-consistent. A binding energy is the total energy with one core electron taken from one atom, less the ground state's, with the atoms held. The valence electrons relax about the hole. The hole is spherical and has no spin, and the other core electrons are frozen, so there are no multiplets, spin–orbit splittings, satellites or widths. The structures were relaxed beforehand in our DFT code's HSE06. The runs have the one k-point (¼, ¼, ¼). The electron leaves the cell, and the hole's periodic images are removed by this study's own solution of Komsa and Pasquarello's model, with the layers' calculated optical permittivities. That leaves a lone hole at its nearest interface, with the thick layer on each side going on for ever, and with any layer of under 8.5 Å between them as it is. No layer has free carriers. The PAW files are Al_GW, H, Hf_sv_GW, O and Si_GW. VASP's warning from BRMIX comes once, as a charged cell's run starts from neutral atoms' densities, and is harmless there. Where mixing didn't settle, a run went on by direct minimisation, and any error from FEXCP is that first try's.", "known_errors": "Against measurements, this study's HSE06 values (r²SCAN's at metals) were off on average by 0.32 eV (28.4%) in 55 shifts of atoms at interfaces or defects (with the right sign in 50 of the 51 of 0.3 eV or more), 0.33 eV (12.1%) in 16 shifts between layers (with the right sign in 16 of the 16 of 0.3 eV or more) and 0.42 eV (42% of a typical shift of 1 eV) in 38 lines counted from another element's or from a metal's Fermi level. Our marks are 25% with nine right signs in ten for each of the first two groups, and 0.5 eV for the third. By those, the first misses. Without GeO₂'s values, whose miss led us to change Ge's PAW file, the first group was 0.29 eV (26.6%) off, and the first misses. 49 more measured values have no calculated one. A measured peak's assignment to a bonding is itself often inferred, and some were measured on another shell, as Ga's and Ge's 3d. As a test of the frozen core, HSE06's shifts between gas molecules were set against all-electron ΔSCF in PySCF: Hf 4f was, on average over 3 shifts, 0.29 eV (21%) too large. In r²SCAN, a cell of twice the area moved six shifts in three clean stacks by up to 0.04 eV (4% of a shift of 1 eV), and a 4 × 4 mesh of k-points by up to 0.01. A shift between two layers includes this model's interface dipole. Its error can only be judged from the band offsets, which have the functional's own error too.", "notes": ["A hole and its periodic images can pull an empty level under the filled ones, and the lowest state then has electrons in that level, which sudden photoemission need not put there. Where that happened or was likely, or the run didn't settle, the value is instead that of the state which direct minimisation reaches from the ground state's orbitals, with no empty bands, of which VASP warns. That is so in HSE06, r²SCAN and PBEsol for Hf155, Hf133, Hf126, Hf192, Hf206, Hf232 and Hf135."], "conventions": "A shift is positive where the binding energy is higher, and counts from a layer's mean line in the clean stack: Hf 4f from that of the amorphous HfO₂. A mean line is that of the layer's regular inner atoms, with their mean initial state and the mean screening of up to three of them. A shift's initial-state part is that of the core's Kohn–Sham level in the ground state, and its final-state part is the rest, which comes from how the hole is screened. Each binding energy is calculated as a difference from the same line in a gas. A shift uses no measured value. The valence edge of Si is its bulk's, at the layer's middle in the clean stack, in each functional's own bands, and a crystal's includes spin–orbit coupling. Its distance from this cell's last filled level is our DFT code's, with r²SCAN's for PBEsol. A measurement from the Fermi level is higher by that level's height over the edge. An IAO charge is an atom's charge in our DFT code's intrinsic atomic orbitals, in HSE06, without the hole. Atoms keep their numbers in the clean stack. A depth counts from the plane that divides two layers, which an interface's own atoms can lie on either side of. Interface 1 is the upper (001) face of Si under SiO₂. Interface 2 is the first interface of SiO₂ with HfO₂. Interface 3 is the second interface of SiO₂ with HfO₂. Interface 4 is the lower (001) face of Si under SiO₂.", "mean_lines": [{"line": "Hf 4f", "layer": "amorphous HfO₂", "inner_atoms": 15, "of_which_a_hole_counts_in_the_mean": 3, "shift_eV": "the zero", "Hf 4f binding energy from the valence edge of Si, less that of gaseous HfF₄ from the vacuum, eV": {"HSE06": -7.98, "r²SCAN": -7.69, "PBEsol": -7.6}, "standard_deviation_of_their_initial_state_shifts_in_PBEsol_eV": 0.23, "slope_of_the_layer's_initial_state_shifts_along_z_in_PBEsol_eV_per_nm": 0.3, "part of the line that is screening by the other layers, in the continuum model, eV": 0.0}], "atoms_with_a_hole": [{"atom": "Hf192", "place": "0.5 Å into the amorphous SiO₂ from interface 2", "bonds_angstrom": {"O207": 1.929, "O286": 1.987, "O281": 1.998, "O235": 2.055, "O285": 2.206}, "iao_charge": 1.65, "Hf 4f shift, eV": {"HSE06": -0.56, "r²SCAN": -0.52, "PBEsol": -0.45}, "parts_of_PBEsol's_shift_eV": {"initial_state": -0.79, "final_state": 0.34}}, {"atom": "Hf133", "place": "4.9 Å into the amorphous HfO₂ from interface 2", "bonds_angstrom": {"O141": 2.091, "O225": 2.114, "O180": 2.138, "O201": 2.148, "O119": 2.166, "O132": 2.187, "O251": 2.344}, "iao_charge": 1.58, "Hf 4f shift, eV": {"HSE06": 0.06, "r²SCAN": 0.07, "PBEsol": 0.07}, "parts_of_PBEsol's_shift_eV": {"initial_state": 0.09, "final_state": -0.02}}, {"atom": "Hf155", "place": "4.8 Å into the amorphous HfO₂ from interface 3", "bonds_angstrom": {"O190": 2.072, "O279": 2.124, "O154": 2.172, "O230": 2.199, "O137": 2.227, "O258": 2.313, "O205": 2.316, "O243": 2.504}, "iao_charge": 1.58, "Hf 4f shift, eV": {"HSE06": 0.2, "r²SCAN": 0.2, "PBEsol": 0.18}, "parts_of_PBEsol's_shift_eV": {"initial_state": 0.25, "final_state": -0.07}}, {"atom": "Hf126", "place": "4.8 Å into the amorphous HfO₂ from interface 3", "bonds_angstrom": {"O231": 1.954, "O252": 1.98, "O190": 2.055, "O184": 2.087, "O208": 2.137, "O246": 2.802}, "iao_charge": 1.6, "Hf 4f shift, eV": {"HSE06": -0.17, "r²SCAN": -0.16, "PBEsol": -0.14}, "parts_of_PBEsol's_shift_eV": {"initial_state": -0.23, "final_state": 0.09}}, {"atom": "Hf206", "place": "2.6 Å into the amorphous HfO₂ from interface 3", "bonds_angstrom": {"O272": 1.994, "O255": 2.002, "O217": 2.014, "O150": 2.047, "O168": 2.137}, "iao_charge": 1.59, "Hf 4f shift, eV": {"HSE06": -0.1, "r²SCAN": -0.12, "PBEsol": -0.08}, "parts_of_PBEsol's_shift_eV": {"initial_state": -0.18, "final_state": 0.1}}, {"atom": "Hf232", "place": "1.8 Å into the amorphous HfO₂ from interface 3", "bonds_angstrom": {"O230": 2.019, "O137": 2.022, "O150": 2.034, "O172": 2.174, "O277": 2.296, "O205": 2.425, "O290": 2.438}, "iao_charge": 1.62, "Hf 4f shift, eV": {"HSE06": 0.4, "r²SCAN": 0.38, "PBEsol": 0.36}, "parts_of_PBEsol's_shift_eV": {"initial_state": 0.31, "final_state": 0.05}}, {"atom": "Hf135", "place": "0.4 Å into the amorphous SiO₂ from interface 3", "bonds_angstrom": {"O245": 1.985, "O290": 2.057, "O255": 2.073, "O226": 2.083, "O127": 2.203, "O150": 2.233}, "iao_charge": 1.65, "Hf 4f shift, eV": {"HSE06": 0.14, "r²SCAN": 0.13, "PBEsol": 0.14}, "parts_of_PBEsol's_shift_eV": {"initial_state": -0.08, "final_state": 0.22}}], "agreement_of_the_functionals_on_those_shifts": {"margin": 0.1, "all methods": {"on_each_atom's_sign": {"agree": 5, "disagree": 0, "too_close_to_tell": 2}, "on_each_pair's_order": {"agree": 18, "disagree": 0, "too_close_to_tell": 3}}, "r²SCAN against HSE06": {"on_each_atom's_sign": {"agree": 5, "disagree": 0, "too_close_to_tell": 2}, "on_each_pair's_order": {"agree": 18, "disagree": 0, "too_close_to_tell": 3}, "mean_difference": 0.00143, "mean_absolute_difference_as_percent_of_the_mean_size": 6.7, "mean_absolute_difference_in_changes_between_atoms_as_percent_of_their_mean_size": 6.7}, "PBEsol against HSE06": {"on_each_atom's_sign": {"agree": 5, "disagree": 0, "too_close_to_tell": 2}, "on_each_pair's_order": {"agree": 18, "disagree": 0, "too_close_to_tell": 3}, "mean_difference": 0.0157, "mean_absolute_difference_as_percent_of_the_mean_size": 14.1, "mean_absolute_difference_in_changes_between_atoms_as_percent_of_their_mean_size": 14.8}}, "PBEsol's initial-state shifts of all the Hf atoms, with no hole": [{"layer": "amorphous HfO₂", "bonded_to": "five O", "atoms": 4, "mean_eV": -0.39, "range_eV": [-0.79, -0.18]}, {"layer": "amorphous HfO₂", "bonded_to": "six O", "atoms": 15, "mean_eV": -0.04, "range_eV": [-0.5, 0.31]}, {"layer": "amorphous HfO₂", "bonded_to": "seven O", "atoms": 10, "mean_eV": 0.1, "range_eV": [-0.33, 0.32]}, {"layer": "amorphous HfO₂", "bonded_to": "eight O", "atoms": 1, "mean_eV": 0.25}], "median minutes for one hole on 32 CPUs, with each functional starting from the last one's orbitals": {"PBEsol": 3.5, "r²SCAN": 7.4, "HSE06": 299.9}, "run_times": ["single points of the ground state in VASP, in PBEsol, then r²SCAN, then HSE06 (290 atoms): 4,934 s on 32 vCPUs (AMD EPYC).", "single points with a core hole and no empty bands in VASP, from PBEsol's ground state, in PBEsol, then r²SCAN, then HSE06, 7 runs (290 atoms): 14,424 to 25,486 s each on 32 vCPUs (AMD EPYC, Intel Xeon).", "single points with a core hole and no empty bands in VASP, from PBEsol's ground state, in PBEsol, then r²SCAN, 2 runs (290 atoms): 2,260 to 2,626 s each on 32 vCPUs (AMD EPYC, Intel Xeon)."]}